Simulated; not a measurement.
{"material": "P6₃mc ZnO(11-20) on Cm ScAl₃N₄(010) [wurtzite (11-20)]", "family": "junctions of semiconductors and insulators", "design": {"substrate": "ScAl3N4", "film": "ZnO", "fit": 1}, "method": "One abrupt interface between two stoichiometric slabs in vacuum, at 0 K, with the film strained to the substrate. Indices are on the axes of each space group's standard setting. Each crystal was relaxed beforehand in r²SCAN+rVV10 in VASP. The learned potential PET-MAD ranked its faces and endings, and with D3 chose the arrangement, and but for magnetic metals and some other magnets set the film's thinning and inner displacements and each slab's far face, which DFT holds as they are. r²SCAN+rVV10 in our DFT code (PAW, 480 eV, dipole correction) relaxed up to 6 Å on each side of the interface, and the same atoms of each slab alone, for up to three pairs of endings. The values are those of the pair with the highest work of separation less the cost of its two cuts, which is the potential's less what the bare slabs gain in DFT. Band edges are those of the unstrained bulk crystals in HSE06, plus any spin–orbit shift from r²SCAN in VASP, lined up by the atoms' potentials in each slab's middle, and followed to the interface along any field there.", "check_against_measurements": {"summary": "The valence offsets were compared with published measurements on 103 pairs, whatever face was measured, and the conduction offsets on 40, many of them derived from measured gaps. They were 0.91 and 0.93 eV off (root mean square). Half of the valence offsets were within 0.38 eV, but 19 missed by over 1 eV, and the worst by 3.9 eV. Sorted afterwards, those with a face that is said to be made neutral by a partly filled plane, or with a warning of a field, did no better than predicting no change, and those with a gap of over 6 eV were about 1.2 eV off. The work and the dipole are unchecked. About a fifth of the library was added after this comparison: most of its magnets, ordered alloys and semimetals, every crystal of over 24 atoms, and those with Pr, Nd or a noble gas.", "properties": {"valence offset": {"bar": "missed, with a mean error in a change of 0.92 eV, against a bar of 0.35 and 1.76 for predicting no change", "least_change_taken_as_resolved": "0.95 eV"}, "conduction offset": {"bar": "missed, with a mean error in a change of 0.70 eV, against a bar of 0.35 and 1.42 for predicting no change", "least_change_taken_as_resolved": "0.95 eV"}}}, "known_limit": "Our DFT code often warns that a k-mesh, which is shifted off Γ, lacks the crystal's symmetry. For 107 bulk crystals with that warning, the HSE06 gaps were within 0.1 eV of VASP's. Its effect on the slabs is untested.", "warnings": ["ScAl₃N₄ is a small ordered cell, which stands for a crystal whose mixed atoms are usually disordered. Its gap and band edges may differ from a random one's by a few tenths of an eV.", "Nothing tests how far the two crystals would react in time, or whether this interface could be grown. Other faces, endings or oxygen contents can give very different values."], "substrate": {"formula": "ScAl3N4", "space_group": "Cm", "lattice_lengths_A": [11.554, 3.202, 5.592], "face": "(010)", "cells_in_the_ending": 1, "outer_planes_before_relaxing": "ScAl₃N₄, ScAl₃N₄ at 1.6 Å", "on_the_relaxed_bare_face": "each element's outermost atom lies at a depth of 0.0 Å for Sc, 0.1 Å for N and 0.4 Å for Al", "hse06_gap_eV": 5.04, "r2scan_rvv10_gap_without_spin_orbit_coupling_eV": 4.23, "spin_orbit_coupling_included": false, "bare_ionisation_energy_eV": 6.02, "bare_electron_affinity_eV": 0.98}, "film": {"formula": "ZnO", "space_group": "P6_3mc", "lattice_lengths_A": [3.232, 3.232, 5.202], "face": "(11-20)", "cells_in_the_ending": 1, "outer_planes_before_relaxing": "Zn₂O₂, Zn₂O₂ at 1.6 Å", "on_the_relaxed_bare_face": "each element's outermost atom lies at a depth of 0.0 Å for O and 0.2 Å for Zn", "note": "The lattice lengths are the unstrained crystal's, and the bare levels the strained film's.", "hse06_gap_eV": 2.52, "r2scan_rvv10_gap_without_spin_orbit_coupling_eV": 1.19, "spin_orbit_coupling_included": true, "bare_ionisation_energy_eV": 7.16, "bare_electron_affinity_eV": 4.64}, "fit": "2 cells of ZnO(11-20) on 1 of ScAl₃N₄(010), with [1-100] along [001], in 56.5 Å² and 208 atoms; the film is strained by −0.1% and −2.8% in the plane and +1.7% along its normal", "values": {"valence_offset_eV": -0.34, "conduction_offset_eV": -2.86, "work_of_separation_J_per_m2": 3.83, "shortest_distance_across_A": 1.84, "interface_dipole_eV": 0.8, "alignment": "staggered (type II), with the lower conduction edge in ZnO and the higher valence edge in ScAl₃N₄"}, "standard_errors": {}, "definitions": {"valence_offset_eV": "The film's valence edge less the substrate's.", "conduction_offset_eV": "The film's conduction edge less the substrate's.", "work_of_separation_J_per_m2": "The energy to part the interface into two relaxed slabs, with the film still strained.", "shortest_distance_across_A": "The shortest distance between an atom of the substrate and one of the film.", "interface_dipole_eV": "How far joining raises the film's levels against the substrate's, from where a common vacuum level puts them."}, "search": ["the learned potential PET-MAD, with D3's dispersion, relaxed 32 placings, and has a work of separation of 3.96 J/m² for this one", "ScAl₃N₄ ends, before relaxing and in one cell of its face, in ScAl₃N₄, ScAl₃N₄ at 1.6 Å", "ZnO ends, before relaxing and in one cell of its face, in Zn₂O₂, Zn₂O₂ at 1.6 Å", "ScAl₃N₄'s indices are on its ordered cell's axes, and its (010) is the (11-20) face of its parent wurtzite"], "other_endings": [], "bonding": "shortest distance across 1.84 Å (O–Al, the film's atom first); contacts within 1.17 times their covalent radii and 0.7 Å of both atoms' shortest: O–Al 5.3 per nm² at 1.84 Å, Zn–N 7.1 per nm² at 1.92–1.98 Å, O–Sc 1.8 per nm² at 2.02 Å", "structure": {"cell_A": [[5.592, 0.0, 0.0], [0.0, 10.111, 0.0], [0.0, 0.0, 53.76]], "symbols": "Sc Al Al Al N N N N Sc Al Al Al N N N N Sc Al Al Al N N N N Sc Al Al Al N N N N Sc Al Al Al N N N N Sc Al Al Al N N N N Sc Al Al Al N N N N Sc Al Al Al N N N N Sc Al Al Al N N N N Sc Al Al Al N N N N Sc Al Al Al N N N N Sc Al Al Al N N N N Zn Zn O O Zn Zn O O Zn Zn O O Zn Zn O O Zn Zn O O Zn Zn O O Zn Zn O O Zn Zn O O Zn Zn O O Zn Zn O O Zn Zn O O Zn Zn O O Zn Zn O O Zn Zn O O Zn Zn O O Zn Zn O O Zn Zn O O Zn Zn O O Zn Zn O O Zn Zn O O Zn Zn O O Zn Zn O O Zn Zn O O Zn Zn O O Zn Zn O O Zn Zn O O Zn Zn O O Zn Zn O O", "substrate_atoms": 96, "positions_from_the_learned_potential_A": [[2.72, 4.99, 6.52], [4.48, 2.71, 7.1], [3.01, 0.13, 6.98], [4.41, 7.66, 7.01], [4.64, 4.47, 6.81], [2.86, 1.93, 6.89], [4.55, 9.41, 6.61], [2.78, 6.93, 6.89], [0.03, 10.06, 8.2], [1.87, 7.6, 8.34], [5.57, 5.1, 8.3], [1.83, 2.55, 8.35], [2.0, 9.51, 8.34], [0.0, 7.06, 8.35], [1.73, 4.41, 8.22], [0.01, 2.03, 8.4], [2.77, 5.04, 9.88], [4.69, 2.62, 9.99], [2.84, 0.04, 9.95], [4.64, 7.6, 9.97], [4.78, 4.52, 9.94], [2.82, 2.01, 9.95], [4.58, 9.48, 9.88], [2.78, 7.12, 9.97], [0.0, 10.11, 11.53], [1.91, 7.68, 11.53], [0.04, 5.11, 11.53], [1.86, 2.54, 11.53], [2.0, 9.58, 11.53], [0.04, 7.07, 11.53], [1.76, 4.41, 11.53], [0.0, 2.08, 11.53], [2.8, 5.05, 13.13], [4.7, 2.63, 13.13], [2.83, 0.05, 13.13], [4.66, 7.6, 13.13], [4.79, 4.53, 13.13], [2.84, 2.01, 13.13], [4.55, 9.47, 13.13], [2.8, 7.13, 13.13], [0.0, 10.11, 14.73], [1.91, 7.68, 14.73], [0.04, 5.11, 14.73], [1.86, 2.54, 14.73], [2.0, 9.58, 14.73], [0.04, 7.07, 14.73], [1.76, 4.41, 14.73], [0.0, 2.08, 14.73], [2.8, 5.05, 16.33], [4.7, 2.63, 16.33], [2.83, 0.05, 16.33], [4.66, 7.6, 16.33], [4.79, 4.53, 16.33], [2.84, 2.01, 16.33], [4.55, 9.47, 16.33], [2.8, 7.13, 16.33], [0.0, 10.11, 17.93], [1.91, 7.68, 17.93], [0.04, 5.11, 17.93], [1.86, 2.54, 17.93], [2.0, 9.58, 17.93], [0.04, 7.07, 17.93], [1.76, 4.41, 17.93], [0.0, 2.08, 17.93], [2.79, 5.05, 19.55], [4.7, 2.62, 19.52], [2.84, 0.05, 19.53], [4.65, 7.6, 19.52], [4.78, 4.53, 19.53], [2.83, 2.01, 19.53], [4.56, 9.47, 19.54], [2.8, 7.13, 19.52], [5.59, 10.1, 21.16], [1.9, 7.67, 21.11], [0.03, 5.1, 21.13], [1.85, 2.54, 21.12], [1.99, 9.57, 21.11], [0.03, 7.06, 21.11], [1.76, 4.41, 21.16], [5.59, 2.07, 21.1], [2.78, 5.03, 22.79], [4.69, 2.6, 22.68], [2.8, 0.04, 22.71], [4.64, 7.6, 22.69], [4.77, 4.5, 22.72], [2.82, 2.01, 22.72], [4.53, 9.47, 22.78], [2.8, 7.1, 22.69], [5.53, 10.09, 24.42], [1.85, 7.66, 24.22], [0.02, 5.12, 24.29], [1.81, 2.57, 24.27], [1.89, 9.52, 24.22], [0.05, 7.03, 24.21], [1.72, 4.42, 24.41], [0.03, 2.02, 24.2], [1.6, 2.73, 46.99], [0.16, 0.2, 46.98], [1.88, 9.61, 47.24], [5.48, 2.03, 47.23], [4.58, 2.6, 45.62], [2.77, 0.07, 45.62], [4.64, 9.62, 45.56], [2.71, 2.03, 45.57], [1.8, 2.6, 43.92], [5.55, 0.08, 43.92], [1.84, 9.63, 43.95], [5.52, 2.05, 43.95], [4.61, 2.59, 42.3], [2.74, 0.06, 42.3], [4.62, 9.62, 42.3], [2.73, 2.04, 42.3], [1.82, 2.59, 40.66], [5.53, 0.06, 40.66], [1.82, 9.62, 40.66], [5.53, 2.04, 40.66], [4.61, 2.59, 39.01], [2.74, 0.06, 39.01], [4.62, 9.62, 39.01], [2.73, 2.04, 39.01], [1.82, 2.59, 37.37], [5.53, 0.06, 37.37], [1.82, 9.62, 37.37], [5.53, 2.04, 37.37], [4.61, 2.59, 35.73], [2.74, 0.06, 35.73], [4.62, 9.62, 35.73], [2.73, 2.04, 35.73], [1.82, 2.59, 34.09], [5.53, 0.06, 34.08], [1.82, 9.62, 34.08], [5.53, 2.04, 34.09], [4.61, 2.59, 32.44], [2.74, 0.06, 32.44], [4.62, 9.62, 32.44], [2.73, 2.04, 32.44], [1.82, 2.6, 30.8], [5.55, 0.08, 30.84], [1.82, 9.62, 30.81], [5.53, 2.05, 30.79], [4.6, 2.61, 29.17], [2.74, 0.07, 29.18], [4.61, 9.62, 29.23], [2.73, 2.05, 29.14], [1.82, 2.61, 27.5], [5.53, 0.12, 27.64], [1.8, 9.65, 27.55], [5.5, 2.09, 27.5], [4.65, 2.6, 25.79], [2.69, 0.03, 25.88], [4.56, 9.56, 26.1], [2.7, 2.06, 25.8], [1.6, 7.78, 46.99], [0.16, 5.26, 46.98], [1.88, 4.56, 47.24], [5.48, 7.08, 47.23], [4.58, 7.65, 45.62], [2.77, 5.12, 45.62], [4.64, 4.56, 45.56], [2.71, 7.09, 45.57], [1.8, 7.66, 43.92], [5.55, 5.13, 43.92], [1.84, 4.57, 43.95], [5.52, 7.1, 43.95], [4.61, 7.65, 42.3], [2.74, 5.12, 42.3], [4.62, 4.57, 42.3], [2.73, 7.09, 42.3], [1.82, 7.65, 40.66], [5.53, 5.12, 40.66], [1.82, 4.57, 40.66], [5.53, 7.09, 40.66], [4.61, 7.65, 39.01], [2.74, 5.12, 39.01], [4.62, 4.57, 39.01], [2.73, 7.09, 39.01], [1.82, 7.65, 37.37], [5.53, 5.12, 37.37], [1.82, 4.57, 37.37], [5.53, 7.09, 37.37], [4.61, 7.65, 35.73], [2.74, 5.12, 35.73], [4.62, 4.57, 35.73], [2.73, 7.09, 35.73], [1.82, 7.65, 34.09], [5.53, 5.12, 34.08], [1.82, 4.57, 34.08], [5.53, 7.09, 34.09], [4.61, 7.65, 32.44], [2.74, 5.12, 32.44], [4.62, 4.57, 32.44], [2.73, 7.09, 32.44], [1.82, 7.65, 30.8], [5.54, 5.12, 30.81], [1.83, 4.57, 30.8], [5.53, 7.09, 30.8], [4.62, 7.65, 29.16], [2.76, 5.15, 29.19], [4.63, 4.58, 29.15], [2.73, 7.12, 29.14], [1.8, 7.67, 27.5], [5.56, 5.11, 27.53], [1.86, 4.58, 27.56], [5.52, 7.08, 27.53], [4.65, 7.57, 25.83], [2.72, 5.11, 25.89], [4.67, 4.65, 25.8], [2.68, 7.14, 25.78]], "relaxed_positions_A": [[2.72, 4.99, 6.52], [4.48, 2.71, 7.1], [3.01, 0.13, 6.98], [4.41, 7.66, 7.01], [4.64, 4.47, 6.81], [2.86, 1.93, 6.89], [4.55, 9.41, 6.61], [2.78, 6.93, 6.89], [0.03, 10.06, 8.2], [1.87, 7.6, 8.34], [5.57, 5.1, 8.3], [1.83, 2.55, 8.35], [2.0, 9.51, 8.34], [0.0, 7.06, 8.35], [1.73, 4.41, 8.22], [0.01, 2.03, 8.4], [2.77, 5.04, 9.88], [4.69, 2.62, 9.99], [2.84, 0.04, 9.95], [4.64, 7.6, 9.97], [4.78, 4.52, 9.94], [2.82, 2.01, 9.95], [4.58, 9.48, 9.88], [2.78, 7.12, 9.97], [0.0, 10.11, 11.53], [1.91, 7.68, 11.53], [0.04, 5.11, 11.53], [1.86, 2.54, 11.53], [2.0, 9.58, 11.53], [0.04, 7.07, 11.53], [1.76, 4.41, 11.53], [0.0, 2.08, 11.53], [2.8, 5.05, 13.13], [4.7, 2.63, 13.13], [2.83, 0.05, 13.13], [4.66, 7.6, 13.13], [4.79, 4.53, 13.13], [2.84, 2.01, 13.13], [4.55, 9.47, 13.13], [2.8, 7.13, 13.13], [0.0, 10.11, 14.73], [1.91, 7.68, 14.73], [0.04, 5.11, 14.73], [1.86, 2.54, 14.73], [2.0, 9.58, 14.73], [0.04, 7.07, 14.73], [1.76, 4.41, 14.73], [0.0, 2.08, 14.73], [2.8, 5.05, 16.33], [4.7, 2.63, 16.33], [2.83, 0.05, 16.33], [4.66, 7.6, 16.33], [4.79, 4.53, 16.33], [2.84, 2.01, 16.33], [4.55, 9.47, 16.33], [2.8, 7.13, 16.33], [0.0, 10.11, 17.93], [1.91, 7.68, 17.93], [0.04, 5.11, 17.93], [1.86, 2.54, 17.93], [2.0, 9.58, 17.93], [0.04, 7.07, 17.93], [1.76, 4.41, 17.93], [0.0, 2.08, 17.93], [2.79, 5.04, 19.55], [4.7, 2.62, 19.52], [2.83, 0.05, 19.53], [4.66, 7.6, 19.52], [4.79, 4.53, 19.53], [2.83, 2.02, 19.53], [4.56, 9.48, 19.55], [2.8, 7.12, 19.52], [5.59, 10.09, 21.17], [1.9, 7.66, 21.11], [0.03, 5.11, 21.13], [1.85, 2.54, 21.12], [1.99, 9.57, 21.11], [0.03, 7.07, 21.11], [1.75, 4.42, 21.17], [5.59, 2.06, 21.1], [2.78, 5.01, 22.8], [4.69, 2.6, 22.69], [2.8, 0.05, 22.72], [4.64, 7.59, 22.7], [4.77, 4.5, 22.73], [2.82, 2.01, 22.73], [4.53, 9.47, 22.79], [2.8, 7.09, 22.7], [5.53, 10.07, 24.44], [1.85, 7.66, 24.23], [0.01, 5.12, 24.3], [1.81, 2.56, 24.28], [1.89, 9.52, 24.22], [0.06, 7.02, 24.22], [1.71, 4.41, 24.43], [0.03, 2.0, 24.21], [1.6, 2.75, 47.0], [0.16, 0.22, 47.0], [1.88, 9.63, 47.25], [5.48, 2.05, 47.25], [4.58, 2.61, 45.63], [2.77, 0.09, 45.63], [4.64, 9.64, 45.58], [2.71, 2.05, 45.58], [1.8, 2.62, 43.93], [5.55, 0.1, 43.93], [1.84, 9.65, 43.96], [5.52, 2.07, 43.96], [4.61, 2.61, 42.31], [2.74, 0.08, 42.31], [4.62, 9.64, 42.31], [2.74, 2.06, 42.31], [1.82, 2.61, 40.67], [5.53, 0.08, 40.67], [1.82, 9.64, 40.67], [5.53, 2.06, 40.67], [4.61, 2.61, 39.03], [2.74, 0.08, 39.03], [4.62, 9.64, 39.03], [2.74, 2.06, 39.03], [1.82, 2.61, 37.38], [5.53, 0.08, 37.38], [1.82, 9.64, 37.38], [5.53, 2.06, 37.38], [4.61, 2.61, 35.74], [2.74, 0.08, 35.74], [4.62, 9.64, 35.74], [2.74, 2.06, 35.74], [1.82, 2.61, 34.1], [5.53, 0.08, 34.1], [1.82, 9.64, 34.1], [5.53, 2.06, 34.1], [4.61, 2.61, 32.46], [2.74, 0.08, 32.45], [4.62, 9.64, 32.45], [2.74, 2.06, 32.46], [1.82, 2.61, 30.8], [5.55, 0.1, 30.84], [1.82, 9.64, 30.83], [5.53, 2.07, 30.81], [4.6, 2.62, 29.17], [2.74, 0.08, 29.19], [4.61, 9.63, 29.25], [2.72, 2.05, 29.15], [1.82, 2.61, 27.5], [5.53, 0.12, 27.65], [1.79, 9.65, 27.57], [5.5, 2.1, 27.51], [4.65, 2.61, 25.79], [2.69, 0.02, 25.88], [4.55, 9.55, 26.13], [2.7, 2.05, 25.81], [1.6, 7.8, 47.0], [0.16, 5.28, 47.0], [1.88, 4.58, 47.25], [5.48, 7.1, 47.25], [4.58, 7.67, 45.63], [2.77, 5.14, 45.63], [4.64, 4.58, 45.58], [2.71, 7.11, 45.58], [1.8, 7.68, 43.93], [5.55, 5.15, 43.93], [1.84, 4.59, 43.96], [5.52, 7.12, 43.96], [4.62, 7.67, 42.31], [2.74, 5.14, 42.31], [4.62, 4.59, 42.31], [2.74, 7.11, 42.31], [1.82, 7.67, 40.67], [5.53, 5.14, 40.67], [1.82, 4.59, 40.67], [5.53, 7.11, 40.67], [4.62, 7.67, 39.03], [2.74, 5.14, 39.03], [4.62, 4.59, 39.03], [2.74, 7.11, 39.03], [1.82, 7.67, 37.38], [5.53, 5.14, 37.38], [1.82, 4.59, 37.38], [5.53, 7.11, 37.38], [4.62, 7.67, 35.74], [2.74, 5.14, 35.74], [4.62, 4.59, 35.74], [2.74, 7.11, 35.74], [1.82, 7.67, 34.1], [5.53, 5.14, 34.1], [1.82, 4.59, 34.1], [5.53, 7.11, 34.1], [4.62, 7.67, 32.46], [2.74, 5.14, 32.45], [4.62, 4.59, 32.45], [2.74, 7.11, 32.46], [1.82, 7.66, 30.81], [5.54, 5.14, 30.81], [1.83, 4.58, 30.82], [5.53, 7.11, 30.82], [4.62, 7.66, 29.17], [2.76, 5.16, 29.2], [4.63, 4.59, 29.17], [2.73, 7.13, 29.15], [1.8, 7.67, 27.5], [5.57, 5.11, 27.53], [1.86, 4.58, 27.58], [5.52, 7.07, 27.55], [4.65, 7.56, 25.85], [2.72, 5.11, 25.9], [4.67, 4.65, 25.81], [2.67, 7.13, 25.79]], "largest_force_eV_per_A": 0.052}, "run_times": ["structure search with the learned potential PET-MAD and D3 (208 atoms): 317 s on 16 vCPUs (Intel Xeon).", "r²SCAN+rVV10 potentials and edges of a bulk crystal in our DFT code, 2 runs (4 to 8 atoms): 4 s each on 16 vCPUs (AMD EPYC).", "HSE06 band edges of a bulk crystal in our DFT code, 2 runs (4 to 8 atoms): 8 to 13 s each on 16 vCPUs (AMD EPYC, Intel Xeon).", "r²SCAN+rVV10 relaxation of a slab in our DFT code, 3 runs (96 to 208 atoms): 44 to 292 s each on 16 vCPUs (AMD EPYC, Intel Xeon).", "r²SCAN+rVV10 single point of a slab in our DFT code, 3 runs (96 to 208 atoms): 20 to 204 s each on 16 vCPUs (AMD EPYC, Intel Xeon)."]}